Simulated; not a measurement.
{"series": "On a face-centred cubic metal's (111) face with an adatom, a metal atom takes 1 acac", "what_changes": "the metal", "about": "These values are gathered from the members' own records, and the series may have further members that aren't given here. A pair of members is compared in the methods that have both. The methods disagree on it if two put it in opposite orders, each by more than any stated margin, and it's otherwise too close to tell if one is within that margin. Signs are counted likewise. A percentage is null where the mean size is within the margin. Agreement between methods doesn't show that they're right.", "quantities": [{"quantity": "the energy to take up the last ligand from its acid, in eV", "methods_and_checks": ["A model of a step in thermal atomic layer etching. Materials and reagents are varied systematically, so this pair needn't be a known or workable etch. Each value is the energy of its equation's right side less the left, so a large positive one is a very unfavourable step. What isn't in square brackets is a gas. Each gas is the one written molecule, though some would condense or form dimers, as those of Al and Ga do strongly. Plane-wave PAW DFT, with no zero-point terms. Learned potentials proposed the structures, r²SCAN+rVV10 converged them, and any other method is a single point on those. RPBE has no dispersion term, so can put a state that dispersion binds, as it does a large adsorbed molecule, far too high. This sort of step hasn't been checked against measurements on surfaces."], "members": [{"member": "Cu", "note": "[surface] + Hacac → [Cu with 1 acac] + 0.5 H₂. acac is acetylacetonate.", "r²SCAN+rVV10": -1.2, "rev-vdW-DF2": -0.8, "RPBE": 0.03}, {"member": "Ir", "note": "[surface] + Hacac → [Ir with 1 acac] + 0.5 H₂. acac is acetylacetonate.", "r²SCAN+rVV10": -2.02, "rev-vdW-DF2": -1.73, "RPBE": -1.06}, {"member": "Rh", "note": "[surface] + Hacac → [Rh with 1 acac] + 0.5 H₂. A ligand's carbon atoms bond to the terrace. acac is acetylacetonate. Its own record lists a doubt.", "r²SCAN+rVV10": -1.72, "rev-vdW-DF2": -1.4, "RPBE": 0.12}], "agreement": {"margin": 0.03, "all methods but RPBE": {"on_each_member's_sign": {"agree": 3, "disagree": 0}, "on_each_pair's_order": {"agree": 3, "disagree": 0}}, "all methods": {"on_each_member's_sign": {"agree": 1, "disagree": 1, "too_close_to_tell": 1}, "on_each_pair's_order": {"agree": 2, "disagree": 1}}, "rev-vdW-DF2 against r²SCAN+rVV10": {"on_each_member's_sign": {"agree": 3, "disagree": 0}, "on_each_pair's_order": {"agree": 3, "disagree": 0}, "mean_difference": 0.337, "mean_absolute_difference_as_percent_of_the_mean_size": 20.4, "mean_absolute_difference_in_changes_between_members_as_percent_of_their_mean_size": 13.4}, "RPBE against r²SCAN+rVV10": {"on_each_member's_sign": {"agree": 1, "disagree": 1, "too_close_to_tell": 1}, "on_each_pair's_order": {"agree": 2, "disagree": 1}, "mean_difference": 1.34, "mean_absolute_difference_as_percent_of_the_mean_size": 81.6, "mean_absolute_difference_in_changes_between_members_as_percent_of_their_mean_size": 107.3}}}, {"quantity": "the energy for the atom to leave with its ligands, in eV", "methods_and_checks": ["A model of a step in thermal atomic layer etching. Materials and reagents are varied systematically, so this pair needn't be a known or workable etch. Each value is the energy of its equation's right side less the left, so a large positive one is a very unfavourable step. What isn't in square brackets is a gas. Each gas is the one written molecule, though some would condense or form dimers, as those of Al and Ga do strongly. Plane-wave PAW DFT, with no zero-point terms. Learned potentials proposed the structures, r²SCAN+rVV10 converged them, and any other method is a single point on those. RPBE has no dispersion term, so can put a state that dispersion binds, as it does a large adsorbed molecule, far too high. This sort of step hasn't been checked against measurements on surfaces."], "members": [{"member": "Cu", "note": "[Cu with 1 acac] → [flat surface] + Cu(acac).", "r²SCAN+rVV10": 2.76, "rev-vdW-DF2": 2.21, "RPBE": 1.19}, {"member": "Ir", "note": "[Ir with 1 acac] → [flat surface] + Ir(acac).", "r²SCAN+rVV10": 5.68, "rev-vdW-DF2": 5.28, "RPBE": 4.21}, {"member": "Rh", "note": "[Rh with 1 acac] → [flat surface] + Rh(acac). A ligand's carbon atoms bond to the terrace. In r²SCAN+rVV10 another spin of Rh(acac) lies within 0.3 eV, which the other methods didn't calculate and may prefer. Its own record lists a doubt.", "r²SCAN+rVV10": 4.37, "rev-vdW-DF2": 3.85, "RPBE": 2.05}], "agreement": {"margin": 0.03, "all methods but RPBE": {"on_each_member's_sign": {"agree": 3, "disagree": 0}, "on_each_pair's_order": {"agree": 3, "disagree": 0}}, "all methods": {"on_each_member's_sign": {"agree": 3, "disagree": 0}, "on_each_pair's_order": {"agree": 3, "disagree": 0}}, "rev-vdW-DF2 against r²SCAN+rVV10": {"on_each_member's_sign": {"agree": 3, "disagree": 0}, "on_each_pair's_order": {"agree": 3, "disagree": 0}, "mean_difference": -0.49, "mean_absolute_difference_as_percent_of_the_mean_size": 11.5, "mean_absolute_difference_in_changes_between_members_as_percent_of_their_mean_size": 5.1}, "RPBE against r²SCAN+rVV10": {"on_each_member's_sign": {"agree": 3, "disagree": 0}, "on_each_pair's_order": {"agree": 3, "disagree": 0}, "mean_difference": -1.79, "mean_absolute_difference_as_percent_of_the_mean_size": 41.8, "mean_absolute_difference_in_changes_between_members_as_percent_of_their_mean_size": 29.1}}}, {"quantity": "the energy of the whole removal from this site, in eV", "methods_and_checks": ["A model of a step in thermal atomic layer etching. Materials and reagents are varied systematically, so this pair needn't be a known or workable etch. Each value is the energy of its equation's right side less the left, so a large positive one is a very unfavourable step. What isn't in square brackets is a gas. Each gas is the one written molecule, though some would condense or form dimers, as those of Al and Ga do strongly. Plane-wave PAW DFT, with no zero-point terms. Learned potentials proposed the structures, r²SCAN+rVV10 converged them, and any other method is a single point on those. RPBE has no dispersion term, so can put a state that dispersion binds, as it does a large adsorbed molecule, far too high. This sort of step hasn't been checked against measurements on surfaces."], "members": [{"member": "Cu", "note": "[surface] + Hacac → [flat surface] + Cu(acac) + 0.5 H₂.", "r²SCAN+rVV10": 1.56, "rev-vdW-DF2": 1.41, "RPBE": 1.21}, {"member": "Ir", "note": "[surface] + Hacac → [flat surface] + Ir(acac) + 0.5 H₂.", "r²SCAN+rVV10": 3.66, "rev-vdW-DF2": 3.55, "RPBE": 3.15}, {"member": "Rh", "note": "[surface] + Hacac → [flat surface] + Rh(acac) + 0.5 H₂. In r²SCAN+rVV10 another spin of Rh(acac) lies within 0.3 eV, which the other methods didn't calculate and may prefer. Its own record lists a doubt.", "r²SCAN+rVV10": 2.65, "rev-vdW-DF2": 2.45, "RPBE": 2.17}], "agreement": {"margin": 0.03, "all methods but RPBE": {"on_each_member's_sign": {"agree": 3, "disagree": 0}, "on_each_pair's_order": {"agree": 3, "disagree": 0}}, "all methods": {"on_each_member's_sign": {"agree": 3, "disagree": 0}, "on_each_pair's_order": {"agree": 3, "disagree": 0}}, "rev-vdW-DF2 against r²SCAN+rVV10": {"on_each_member's_sign": {"agree": 3, "disagree": 0}, "on_each_pair's_order": {"agree": 3, "disagree": 0}, "mean_difference": -0.153, "mean_absolute_difference_as_percent_of_the_mean_size": 5.8, "mean_absolute_difference_in_changes_between_members_as_percent_of_their_mean_size": 4.3}, "RPBE against r²SCAN+rVV10": {"on_each_member's_sign": {"agree": 3, "disagree": 0}, "on_each_pair's_order": {"agree": 3, "disagree": 0}, "mean_difference": -0.447, "mean_absolute_difference_as_percent_of_the_mean_size": 17.0, "mean_absolute_difference_in_changes_between_members_as_percent_of_their_mean_size": 7.6}}}, {"quantity": "the energy of the whole removal from the bulk crystal, in eV", "methods_and_checks": ["A model of a step in thermal atomic layer etching. Materials and reagents are varied systematically, so this pair needn't be a known or workable etch. Each value is the energy of its equation's right side less the left, so a large positive one is a very unfavourable step. What isn't in square brackets is a gas. Each gas is the one written molecule, though some would condense or form dimers, as those of Al and Ga do strongly. Plane-wave PAW DFT, with no zero-point terms. Learned potentials proposed the structures, r²SCAN+rVV10 converged them, and any other method is a single point on those. RPBE has no dispersion term, so can put a state that dispersion binds, as it does a large adsorbed molecule, far too high. This sort of step hasn't been checked against measurements on surfaces."], "members": [{"member": "Cu", "note": "[Cu's share of the crystal] + Hacac → Cu(acac) + 0.5 H₂.", "r²SCAN+rVV10": 2.53, "rev-vdW-DF2": 2.24, "RPBE": 1.93}, {"member": "Ir", "note": "[Ir's share of the crystal] + Hacac → Ir(acac) + 0.5 H₂.", "r²SCAN+rVV10": 5.8, "rev-vdW-DF2": 5.53, "RPBE": 4.94}, {"member": "Rh", "note": "[Rh's share of the crystal] + Hacac → Rh(acac) + 0.5 H₂. In r²SCAN+rVV10 another spin of Rh(acac) lies within 0.3 eV, which the other methods didn't calculate and may prefer. Its own record lists a doubt.", "r²SCAN+rVV10": 4.23, "rev-vdW-DF2": 4.06, "RPBE": 3.47}], "agreement": {"margin": 0.03, "all methods but RPBE": {"on_each_member's_sign": {"agree": 3, "disagree": 0}, "on_each_pair's_order": {"agree": 3, "disagree": 0}}, "all methods": {"on_each_member's_sign": {"agree": 3, "disagree": 0}, "on_each_pair's_order": {"agree": 3, "disagree": 0}}, "rev-vdW-DF2 against r²SCAN+rVV10": {"on_each_member's_sign": {"agree": 3, "disagree": 0}, "on_each_pair's_order": {"agree": 3, "disagree": 0}, "mean_difference": -0.243, "mean_absolute_difference_as_percent_of_the_mean_size": 5.8, "mean_absolute_difference_in_changes_between_members_as_percent_of_their_mean_size": 3.7}, "RPBE against r²SCAN+rVV10": {"on_each_member's_sign": {"agree": 3, "disagree": 0}, "on_each_pair's_order": {"agree": 3, "disagree": 0}, "mean_difference": -0.74, "mean_absolute_difference_as_percent_of_the_mean_size": 17.7, "mean_absolute_difference_in_changes_between_members_as_percent_of_their_mean_size": 8.0}}}]}